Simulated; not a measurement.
{"series": "Local modes of H_i in cuprite Cu₂O, by charge", "what_changes": "the charge", "about": "These values are gathered from the members' own records, and the series may have further members that aren't given here. A pair of members is compared in the methods that have both. The methods disagree on it if two put it in opposite orders, each by more than any stated margin, and it's otherwise too close to tell if one is within that margin. Signs are counted likewise. A percentage is null where the mean size is within the margin. Agreement between methods doesn't show that they're right.", "quantities": [{"quantity": "the harmonic wavenumber of the highest local vibrational mode of the defect's light atoms and their neighbours, in cm⁻¹", "methods_and_checks": ["Plane-wave PAW DFT in VASP, by finite displacements, in cells of 64 to 224 sites. Each method relaxes the defect itself, on one fixed lattice. A mode counts as local only outside the host's phonon bands, so a defect with none may still vibrate faster than one whose mode lies in a gap between them. Another method's value is for the mode that is highest in r²SCAN, though it may not be that method's own highest. It's r²SCAN's value times their ratio, which may be from a smaller cell or fewer k-points. A small v is a vacancy. For modes of H, r²SCAN passed a check against 43 measured lines, mostly stretches, in Si, Ge, III–V and II–VI compounds and oxides. Taking the anharmonic fundamental where one is given, it was 3.3% off on average and 12% at worst, and its changes between defects in one host were 15% off, with the right sign in all 61 that were over 3%. Ten of those stretches have only a harmonic value, which was 5% too high on average. With the same anharmonic shifts, HSE06 was about 4% off (mostly too high), PBEsol 6% (mostly too low) and RPBE 3%."], "members": [{"member": "0", "note": "In r²SCAN it lies 73% above the host's phonon bands. The light atom with the largest share is H (96%), which is nearest to Cu at 1.82 Å and Cu at 1.82 Å.", "r²SCAN": 1120.0, "HSE06": 1052.0, "PBEsol": 1098.0, "RPBE": 1045.0}, {"member": "+1", "note": "In r²SCAN it lies 429% above the host's phonon bands. The light atom with the largest share is H (94%), which is nearest to O at 0.98 Å. Its form may be metastable in r²SCAN.", "r²SCAN": 3429.0, "HSE06": 3616.0, "PBEsol": 3309.0}], "agreement": {"margin": 10.0, "all methods": {"on_each_member's_sign": {"agree": 2, "disagree": 0}, "on_each_pair's_order": {"agree": 1, "disagree": 0}}, "HSE06 against r²SCAN": {"on_each_member's_sign": {"agree": 2, "disagree": 0}, "on_each_pair's_order": {"agree": 1, "disagree": 0}, "mean_difference": 59.5, "mean_absolute_difference_as_percent_of_the_mean_size": 5.6, "mean_absolute_difference_in_changes_between_members_as_percent_of_their_mean_size": 11.0}, "PBEsol against r²SCAN": {"on_each_member's_sign": {"agree": 2, "disagree": 0}, "on_each_pair's_order": {"agree": 1, "disagree": 0}, "mean_difference": -71.0, "mean_absolute_difference_as_percent_of_the_mean_size": 3.1, "mean_absolute_difference_in_changes_between_members_as_percent_of_their_mean_size": 4.2}}}]}